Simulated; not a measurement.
{"formula": "Ca3Au7Sn4", "space_group": "Imm2", "property": "orbital make-up of the electronic states", "method": {"name": "r²SCAN, with Löwdin's projections of the states", "program": "our DFT code", "known_error": "In our tests on 61 crystals, our DFT code and VASP agreed within 0.05 eV on a centre and 1 point on a share nine times in ten, but another choice of orbitals often changes a share by 10 to 60% of itself, and typically moves a centre by 0.1 eV, or by 0.3 for an early metal's d and 0.7 for a metal's p."}, "notes": ["Our DFT code projects the states on free atoms' orbitals, made orthogonal by Löwdin's method, and our own script averages over energy, so counts and shares are approximate.", "A shell's centre is the mean energy of the middle 80% of its filled states, over all its element's atoms, and its marks are the means around their 10% and 90% points. Its count includes its share of the bonds, so a formally empty shell has one too.", "Energies are from the Fermi level, and states are counted down to −12 eV, or −17 for Sn 5s and Sn 5p. A shell may have gaps between its marks, so its centre is a mean and needn't be a level. Weight in a distant band can pull a mark far out, and the centre too.", "Densities of states are of both spins, and are converged to about 5%, except beside narrow peaks and in dips. Those at the Fermi level are averaged over about 0.1 eV, so beside a steep edge they take in its tail.", "The rest of the states lies in shells that aren't named, such as most elements' outer s, or in no orbital, as between the atoms. Most metals' empty p shells aren't projected on, so their neighbours' counts and shares take in part of that weight.", "The empty d shell of Ca is projected on for the shares, and not for the counts.", "The d shell of Ca is wide enough to take in part of the neighbours' states, so its weight at the Fermi level can be too high.", "These states are calculated without spin–orbit coupling, which would split Au 5d and Sn 5p."], "values": {"filled_shells": {"Au 5d": {"electrons_per_atom": 9.7, "centre_eV": -4.78, "lower_mark_eV": -6.1, "upper_mark_eV": -3.2}, "Sn 5s": {"electrons_per_atom": 1.6, "centre_eV": -7.71, "lower_mark_eV": -10.0, "upper_mark_eV": -2.2}, "Sn 5p": {"electrons_per_atom": 3.2, "centre_eV": -3.29, "lower_mark_eV": -6.8, "upper_mark_eV": -0.6}}, "states_at_the_fermi_level_per_eV_per_atom": 0.36, "mean_states_per_eV_per_atom_in_ranges_from_the_fermi_level": {"−1.5 to 0 eV": 0.36, "−0.3 to 0 eV": 0.36, "0 to 0.3 eV": 0.31, "0 to 1.5 eV": 0.32}, "shares_at_the_fermi_level_percent": {"Sn 5p": 34, "Ca 3d": 20, "Au 5d": 13, "Sn 5s": 5, "the rest": 28}, "states_at_the_fermi_level_per_eV_per_atom_of_its_element": {"Ca 3d": 0.34, "Au 5d": 0.091, "Sn 5s": 0.059, "Sn 5p": 0.43}}, "structure": {"cell": {"a": 4.573, "b": 13.414, "c": 10.255}, "sites": [["Ca", "2a", 0, 0, 0], ["Ca", "4d", 0, 0.3107, 0.0249], ["Au", "2a", 0, 0, 0.5165], ["Au", "2b", 0, 0.5, 0.1956], ["Au", "2b", 0, 0.5, 0.8361], ["Au", "4d", 0, 0.1288, 0.74], ["Au", "4d", 0, 0.3443, 0.6336], ["Sn", "4d", 0, 0.1258, 0.2853], ["Sn", "4d", 0, 0.3312, 0.3731]], "relaxed_in": "r²SCAN", "starting_structure": "a guess, made by putting other elements into another crystal's structure, and relaxing or resizing it with learned potentials"}, "ground_state": {"method": "r²SCAN", "program": "our DFT code", "energy_above_hull_meV_per_atom": 22, "magnetic_order": "none"}, "notes_on_the_results": {"notes": ["Within 1.5 eV of the Fermi level the density of states, per eV and atom and averaged over about 0.1 eV, is highest (0.43) at −1.15 eV. Within 1.5 eV of the Fermi level it is lowest (0.28) at +1.15 eV."]}, "run_times": {"this_property": ["Our DFT code, r²SCAN single point with density of states, 2 runs (14 atoms, 9×9×9 k-mesh, 16×16×16 k-mesh for the density of states): 6.9 to 7.5 min each on 16 vCPUs (Intel Xeon).", "Of these, the runs added for the analysis of the shells (methods run: r²SCAN) used 1.8 vCPU-hours.", "Of these, the runs added for the analysis of the Fermi level (methods run: r²SCAN) used 2.0 vCPU-hours.", "A calculation may also rest on runs that weren't added for it."]}}